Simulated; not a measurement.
{"material": "P4₂/mnm MoO₂(001) on Fmmm Cs₂P₃(001)", "family": "metals on semiconductors and insulators", "design": {"substrate": "Cs2P3", "film": "MoO2 P4_2/mnm", "fit": 1}, "method": "One abrupt interface between two stoichiometric slabs in vacuum, at 0 K, with the film strained to the substrate. Indices are on the axes of each space group's standard setting. Each crystal was relaxed beforehand in r²SCAN+rVV10 in VASP. The learned potential PET-MAD ranked its faces and endings, and with D3 chose the arrangement, and but for magnetic metals and some other magnets set the film's thinning and inner displacements and each slab's far face, which DFT holds as they are. r²SCAN+rVV10 in our DFT code (PAW, 480 eV, dipole correction) relaxed up to 6 Å on each side of the interface, and the same atoms of each slab alone, for up to three pairs of endings. The values are those of the pair with the highest work of separation less the cost of its two cuts, which is the potential's less what the bare slabs gain in DFT. Band edges are those of the unstrained bulk crystals in HSE06, plus any spin–orbit shift from r²SCAN in VASP, lined up by the atoms' potentials in each slab's middle, and followed to the interface along any field there.", "check_against_measurements": {"summary": "The barriers were compared with published measurements on 249 pairs, whatever face was measured and with a pair's two barriers related by its measured gap, and were 0.45 eV off for electrons and 0.53 for holes (root mean square), with the largest misses on wide gaps. Their differences between two substrates under one metal beat predicting none, though for electrons only narrowly without the gaps of over 5 eV, but those between two metals on one substrate didn't: they were 0.44 eV off against 0.38, though 70% of those measured at 0.2 eV or more had the right sign. The works were compared with those of 62 pairs, mostly from liquid drops on ceramics or glass and then raised by 28% (the median by which the solid metals' calculated surface energies exceed their liquids' measured surface tensions), and were 0.76 J/m² too high on average, most of all on nitrides, SiC and diamond, and their differences were worse than predicting none (1.04 against 0.54 J/m²). The dipole is unchecked. Where two metals' barriers were calculated to differ by 0.65 eV or more, the measured difference was typically a third of that, so a ranking of metals is the calculation's, and may not hold in real contacts. The 25 electron barriers that were calculated at 0.6 eV or less, with 1.5 eV or more for holes, were 0.5 eV too low on average. About a fifth of the library was added after this comparison: most of its magnets, ordered alloys and semimetals, every crystal of over 24 atoms, and those with Pr, Nd or a noble gas. Eleven electron barriers with those metals, seven of them Cr's, were then 0.77 eV off, or 0.43 without Cr on BN, which was 2.2 eV too low. Three more were stopped unfinished.", "properties": {"electron barrier": {"bar": "missed, with an error in a change of substrate of 0.63 eV, against a bar of 0.40 and 1.31 for predicting no change", "least_change_taken_as_resolved": "0.65 eV"}, "hole barrier": {"bar": "missed, with an error in a change of substrate of 0.80 eV, against a bar of 0.40 and 1.71 for predicting no change", "least_change_taken_as_resolved": "0.8 eV"}}, "failed": {"a barrier's change between two metals on one substrate": "an error of 0.44 eV, against a bar of 0.40 and 0.38 for predicting no change", "work of separation": "an error in a change of 1.04 J/m², against a bar of 0.45 and 0.54 for predicting no change"}}, "known_limit": "Against measurements of liquid metals on crystals with a gap, this method's works of separation did worse than predicting no change. They are those of ideal, clean faces, and can be many times the measured ones, above all on diamond, SiC and nitrides. Our DFT code often warns that a k-mesh, which is shifted off Γ, lacks the crystal's symmetry. For 107 bulk crystals with that warning, the HSE06 gaps were within 0.1 eV of VASP's. Its effect on the slabs is untested.", "warnings": ["MoO₂ is taken to have no magnetic order, and so has no spin here, whether or not r²SCAN would give it a moment.", "Nothing tests how far the two crystals would react in time, or whether this interface could be grown. Other faces, endings or oxygen contents can give very different values."], "caution": "Some of these results are doubtful; see the notes after them.", "substrate": {"formula": "Cs2P3", "space_group": "Fmmm", "lattice_lengths_A": [9.42, 9.976, 14.971], "face": "(001)", "cells_in_the_ending": 1, "outer_planes_before_relaxing": "Cs, P at 1.6 Å, P₂ at 2.7 Å (the cut goes through a plane of Cs₂, and leaves it partly filled, with Cs)", "on_the_relaxed_bare_face": "each element's outermost atom lies at a depth of 0.0 Å for Cs and 1.2 Å for P", "hse06_gap_eV": 1.39, "r2scan_rvv10_gap_without_spin_orbit_coupling_eV": 1.02, "spin_orbit_coupling_included": true, "bare_ionisation_energy_eV": 1.55, "bare_electron_affinity_eV": 0.16}, "film": {"formula": "MoO2", "space_group": "P4_2/mnm", "lattice_lengths_A": [4.912, 4.912, 2.706], "face": "(001)", "cells_in_the_ending": 1, "outer_planes_before_relaxing": "MoO₂, MoO₂ at 1.4 Å, MoO₂ at 2.7 Å", "on_the_relaxed_bare_face": "each element's outermost atom lies at a depth of 0.0 Å for O and 0.3 Å for Mo", "note": "The lattice lengths are the unstrained crystal's, and the bare levels the strained film's.", "bare_work_function_eV": 4.43}, "fit": "2 cells of MoO₂(001) on 1 of Cs₂P₃(001), with [1-10] along [110], in 47.0 Å² and 84 atoms; the film is strained by +1.5% and −4.1% in the plane and +1.8% along its normal", "values": {"electron_barrier_eV": 1.32, "hole_barrier_eV": 0.07, "work_of_separation_J_per_m2": 0.45, "shortest_distance_across_A": 2.94, "interface_dipole_eV": 2.95}, "standard_errors": {"electron_barrier_eV": 0.2, "hole_barrier_eV": 0.2, "interface_dipole_eV": 0.2}, "definitions": {"electron_barrier_eV": "The substrate's conduction edge less the Fermi level.", "hole_barrier_eV": "The Fermi level less the substrate's valence edge.", "work_of_separation_J_per_m2": "The energy to part the interface into two relaxed slabs, with the film still strained.", "shortest_distance_across_A": "The shortest distance between an atom of the substrate and one of the film.", "interface_dipole_eV": "How far joining raises the film's levels against the substrate's, from where a common vacuum level puts them.", "standard_errors": "Rough allowances for tied endings, a field in a slab, charge in r²SCAN's bands or a semimetal's gap on the k-mesh. They aren't statistical, and leave out the method's own error."}, "search": ["the learned potential PET-MAD, with D3's dispersion, relaxed 32 placings, and has a work of separation of 0.47 J/m² for this one", "Cs₂P₃ ends, before relaxing and in one cell of its face, in Cs, P at 1.6 Å, P₂ at 2.7 Å (the cut goes through a plane of Cs₂, and leaves it partly filled, with Cs)", "MoO₂ ends, before relaxing and in one cell of its face, in MoO₂, MoO₂ at 1.4 Å, MoO₂ at 2.7 Å"], "other_endings": [], "bonding": "shortest distance across 2.94 Å (O–Cs, the film's atom first); contacts within 1.17 times their covalent radii and 0.7 Å of both atoms' shortest: O–Cs 4.3 per nm² at 2.94–2.95 Å", "structure": {"cell_A": [[6.86, 0.0, 0.0], [0.393, 6.849, 0.0], [0.0, 0.0, 50.4]], "symbols": "Cs P P P Cs Cs P P P Cs Cs P P P Cs Cs P P P Cs Cs P P P Cs Cs P P P Cs Mo O O Mo O O Mo O O Mo O O Mo O O Mo O O Mo O O Mo O O Mo O O Mo O O Mo O O Mo O O Mo O O Mo O O Mo O O Mo O O Mo O O Mo O O", "substrate_atoms": 30, "positions_from_the_learned_potential_A": [[0.2, 3.43, 7.29], [3.63, 3.43, 8.68], [2.35, 4.76, 9.75], [4.9, 2.09, 9.75], [5.69, 5.44, 10.83], [1.57, 1.41, 10.84], [4.92, 2.1, 11.89], [2.33, 4.75, 11.9], [3.63, 3.42, 12.99], [3.43, 0.0, 14.57], [0.2, 3.42, 14.57], [0.0, 0.0, 16.16], [5.59, 1.35, 17.24], [1.66, 5.5, 17.24], [2.09, 1.97, 18.32], [5.16, 4.88, 18.32], [1.66, 5.5, 19.39], [5.59, 1.35, 19.39], [0.39, 6.85, 20.47], [7.06, 3.42, 22.06], [3.82, 6.85, 22.06], [3.63, 3.42, 23.64], [2.36, 4.76, 24.74], [4.91, 2.11, 24.74], [5.73, 5.45, 25.89], [1.54, 1.42, 25.91], [4.89, 2.11, 26.88], [2.38, 4.77, 26.87], [3.63, 3.44, 27.96], [7.06, 3.56, 29.61], [0.48, 0.13, 42.83], [0.65, 1.96, 43.11], [0.71, 5.15, 43.11], [0.68, 3.55, 41.72], [5.62, 3.43, 41.66], [2.6, 3.68, 41.66], [0.48, 0.13, 40.37], [0.71, 2.05, 40.38], [0.65, 5.06, 40.38], [0.68, 3.55, 39.12], [5.58, 3.47, 38.94], [2.64, 3.63, 38.94], [0.48, 0.13, 37.53], [0.65, 2.08, 37.53], [0.71, 5.03, 37.53], [0.68, 3.56, 36.04], [5.61, 3.46, 36.18], [2.61, 3.65, 36.18], [0.49, 0.13, 34.84], [0.72, 2.05, 34.76], [0.63, 5.06, 34.76], [0.67, 3.55, 33.49], [5.61, 3.43, 33.47], [2.59, 3.69, 33.48], [0.49, 0.13, 32.33], [0.65, 1.95, 31.98], [0.7, 5.17, 31.99], [4.11, 3.56, 42.83], [4.27, 5.39, 43.11], [3.95, 1.73, 43.11], [3.91, 0.13, 41.72], [2.0, 0.01, 41.66], [5.83, 0.25, 41.66], [4.11, 3.55, 40.37], [4.34, 5.48, 40.38], [3.88, 1.63, 40.38], [3.91, 0.13, 39.12], [1.95, 0.05, 38.94], [5.87, 0.21, 38.94], [4.11, 3.56, 37.53], [4.27, 5.5, 37.53], [3.94, 1.61, 37.53], [3.92, 0.13, 36.02], [1.99, 0.04, 36.19], [5.84, 0.22, 36.19], [4.11, 3.56, 34.83], [4.35, 5.48, 34.74], [3.87, 1.63, 34.74], [3.92, 0.13, 33.44], [1.99, 0.0, 33.48], [5.84, 0.26, 33.49], [4.09, 3.56, 32.31], [4.29, 5.37, 32.01], [3.95, 1.74, 32.01]], "relaxed_positions_A": [[0.2, 3.43, 7.29], [3.63, 3.43, 8.68], [2.35, 4.76, 9.75], [4.9, 2.09, 9.75], [5.69, 5.44, 10.83], [1.57, 1.41, 10.84], [4.92, 2.1, 11.89], [2.33, 4.75, 11.9], [3.63, 3.42, 12.99], [3.43, 0.0, 14.57], [0.2, 3.42, 14.57], [0.0, 0.0, 16.16], [5.59, 1.35, 17.24], [1.66, 5.5, 17.24], [2.09, 1.97, 18.32], [5.16, 4.88, 18.32], [1.66, 5.5, 19.39], [5.59, 1.35, 19.39], [0.39, 6.85, 20.47], [7.06, 3.42, 22.06], [3.82, 6.85, 22.06], [3.63, 3.42, 23.64], [2.32, 4.76, 24.74], [4.93, 2.11, 24.76], [5.69, 5.45, 25.87], [1.56, 1.43, 25.9], [4.89, 2.1, 26.9], [2.37, 4.79, 26.88], [3.62, 3.45, 27.98], [7.04, 3.58, 29.52], [0.48, 0.13, 42.81], [0.65, 1.96, 43.08], [0.71, 5.15, 43.08], [0.68, 3.55, 41.7], [5.62, 3.43, 41.64], [2.6, 3.67, 41.64], [0.49, 0.13, 40.35], [0.71, 2.05, 40.36], [0.65, 5.05, 40.36], [0.68, 3.55, 39.1], [5.58, 3.47, 38.92], [2.64, 3.63, 38.92], [0.48, 0.13, 37.51], [0.65, 2.07, 37.51], [0.71, 5.03, 37.51], [0.68, 3.55, 36.02], [5.61, 3.46, 36.17], [2.6, 3.64, 36.17], [0.49, 0.13, 34.86], [0.71, 2.05, 34.74], [0.64, 5.06, 34.75], [0.67, 3.55, 33.48], [5.6, 3.44, 33.46], [2.6, 3.67, 33.47], [0.49, 0.13, 32.31], [0.62, 1.94, 31.93], [0.73, 5.17, 31.94], [4.11, 3.55, 42.81], [4.28, 5.38, 43.08], [3.95, 1.73, 43.08], [3.92, 0.12, 41.7], [2.0, 0.0, 41.64], [5.83, 0.25, 41.64], [4.11, 3.55, 40.35], [4.34, 5.47, 40.36], [3.88, 1.63, 40.36], [3.92, 0.13, 39.1], [1.95, 0.04, 38.92], [5.87, 0.21, 38.92], [4.11, 3.55, 37.51], [4.27, 5.5, 37.51], [3.95, 1.61, 37.51], [3.92, 0.13, 36.0], [1.99, 0.04, 36.17], [5.84, 0.22, 36.17], [4.11, 3.55, 34.85], [4.34, 5.47, 34.74], [3.88, 1.63, 34.74], [3.93, 0.13, 33.45], [1.99, 0.02, 33.47], [5.85, 0.24, 33.47], [4.09, 3.55, 32.31], [4.28, 5.36, 31.96], [3.98, 1.74, 31.97]], "largest_force_eV_per_A": 0.079}, "notes_on_the_results": {"warnings": ["Cs₂P₃'s bare levels, and so the dipole, are those of its partly filled plane, and may be far from a real surface's. So may the line-up, where the crystals hardly bond.", "The Fermi level has reached r²SCAN's own valence band, whose carriers hold it back, so the barriers are less sure. The edges are read just behind the relaxed atoms."]}, "run_times": ["structure search with the learned potential PET-MAD and D3 (84 atoms): 150 s on 16 vCPUs (AMD EPYC).", "r²SCAN+rVV10 potentials and edges of a bulk crystal in our DFT code (10 atoms): 7 s on 16 vCPUs (AMD EPYC).", "HSE06 band edges of a bulk crystal in our DFT code (10 atoms): 12 s on 16 vCPUs (Intel Xeon).", "r²SCAN+rVV10 relaxation of a slab in our DFT code, 3 runs (30 to 84 atoms): 39 to 89 s each on 16 vCPUs (Intel Xeon).", "r²SCAN+rVV10 single point of a slab in our DFT code, 3 runs (30 to 84 atoms): 63 to 229 s each on 16 vCPUs (Intel Xeon)."]}